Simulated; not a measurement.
{"property": "the segregation of a surface solute to a step, and its effect on the step's energy", "crystal": "fcc Cu", "terrace": "(111)", "step": "the B step (close-packed, with a triangular microfacet)", "guest": "Ga", "series": ["Solutes at the B step (close-packed, with a triangular microfacet) on Cu(111), by the guest", "Ga as a solute at steps, by the surface and its step"], "method": "Plane-wave PAW DFT in VASP 6.6.1, in r²SCAN+rVV10, PBEsol and RPBE, with the datasets Cu and Ga_d (made for PBE), a cutoff of 400 eV and 0.3 eV of first-order Methfessel–Paxton smearing, from which the energies are extrapolated to none. In rVV10, b is 11.95. PBEsol relaxed the atoms, keeping their symmetry, until no force passed 0.020 eV/Å, with rough real-space projectors and 8 k-points in the whole zone. Each method's energy is a single point on that structure, stretched to the method's own bulk lattice, on 40 k-points in PBEsol and as dense a mesh in the others. The runs have no spin. There is no spin–orbit, zero-point or thermal term. No reconstruction was tried, though some real faces and edges have one. The slab is a (332) vicinal face of 81 atoms, about 5 layers thick with its lowest 39 atoms held, whose terraces are 11.7 Å wide. It has one guest in each 7.6 Å along the steps. The k-mesh is about 1.4 times as dense each way as our usual one. All sites share that cell and k-mesh, and the single points have a dipole correction.", "definitions": "The guest took the place of one Cu atom in the top layer: in the terrace's middle, in the step's edge, or in its foot, which is the lower terrace's first bare row. It was also added against the step, where the next row would begin, and in each sort of hollow in the terrace's middle. Those slabs have one more Cu atom, which is counted at the bulk metal's energy, as if it came from a kink. Deeper sites, kinks and pairs of guests weren't tried, and any of them may lie lower. The binding is the lowest energy in the terrace's middle less the lowest at the step, so a positive one means that the guest gathers at steps. The ratio of occupancies is the Boltzmann factor of that alone, for dilute guests in equilibrium. The change in the step's energy is for moving one guest from the terraces to each 7.6 Å of step. Distances are PBEsol's, with the edge and the terrace's plane taken at the unrelaxed sites, and neighbours' coordinates are along the step, across it towards the lower terrace, and up from the terrace. A change in the work function is from the clean slab's, is converged only to about 0.04 eV, and is left out where a run's density hadn't settled enough for that.", "known_errors": "This method missed our check against 30 observations of whether a guest gathers at steps, which asked it to beat always guessing steps. The sign of r²SCAN+rVV10's binding was right in 27 of the 29 that it was run on, and PBEsol's and RPBE's in 28 of 30, exactly as many as by that guess. Every wrong sign was that of a binding within about 0.06 eV of zero, and r²SCAN+rVV10's for Fe in Pt compared unlike magnetic states. The test is weak: only two of the observed guests stay on terraces, several were seen as rows and not as single atoms, and it doesn't test the binding's size. Those counts are for our usual k-mesh. On a denser one, r²SCAN+rVV10's binding of S on Cu(100) goes from just under zero to 0.02 eV, which makes that sign wrong too. The cell's size is the largest numerical error that we found. In PBEsol tests of guests on Cu, Mo and Ru, terraces about 1.5 times as wide moved the binding by 0.01 to 0.12 eV, which is 5 to 40% of those over 0.1 eV. From five to seven layers, that of Cu in Mo ranged from 0.30 to 0.35 eV. From five to eight, that of In in Cu fell from 0.13 to 0.09 eV, though on a denser k-mesh only from 0.11 to 0.10. Denser meshes moved four guests' bindings by at most 0.02 eV (17%), but that of S on a thinner slab of Cu(100) from 0.03 to 0.06 eV. For 40 guests on Cu and Ag that we chose for their sensitivity to the mesh, one 1.4 times as dense each way as our usual one moved the bindings by a median of 0.03 eV and by at most 0.05 eV, and those over 0.1 eV by 4 to 30%. On Al, a mesh 1.7 times as dense each way as our usual one moved them by up to 0.05 eV, which took that of Ag from 0.25 to 0.20 eV (20%). Relaxing in each method moved those of In and O on Cu, which have no spin, by under 0.01 eV (5%). In r²SCAN+rVV10 it lowered that of Mo in Cu, whose moment differs between methods, by 0.03 eV (19%). Randomly moved starts found no lower site in four cases.", "binding_to_the_step_eV": {"r²SCAN+rVV10": 0.02, "PBEsol": 0.03, "RPBE": 0.0}, "agreement": "Its sign is too close to tell in at least one method, which is within 0.05 eV of zero.", "energies_relative_to_that_in_the_terrace_eV": {"in the edge": {"r²SCAN+rVV10": -0.02, "PBEsol": -0.03, "RPBE": 0.0}, "in the foot": {"r²SCAN+rVV10": 0.33, "PBEsol": 0.3, "RPBE": 0.26}, "added against the step": {"r²SCAN+rVV10": 0.3, "PBEsol": 0.28, "RPBE": 0.26}, "added on the terrace": {"r²SCAN+rVV10": 0.93, "PBEsol": 0.92, "RPBE": 0.7}}, "lowest_at_the_step": {"r²SCAN+rVV10": "in the edge", "PBEsol": "in the edge", "RPBE": "in the edge"}, "check_of_the_k_mesh": "On the relaxations' mesh, which is about 2.1 times as coarse each way, PBEsol's binding changes by -140 meV (499%), and its energies relative to the terrace by up to 140 meV.", "log10_of_the_ratio_of_the_best_step_site's_occupancy_to_the_best_terrace_site's": {"25 °C": {"r²SCAN+rVV10": 0.4, "PBEsol": 0.5, "RPBE": -0.1}, "200 °C": {"r²SCAN+rVV10": 0.2, "PBEsol": 0.3, "RPBE": 0.0}, "400 °C": {"r²SCAN+rVV10": 0.2, "PBEsol": 0.2, "RPBE": 0.0}}, "change_in_the_step's_energy_at_this_coverage_meV_per_ang": {"r²SCAN+rVV10": -3, "PBEsol": -4, "RPBE": 1}, "clean_step_energy_from_thicker_slabs_meV_per_ang": {"r²SCAN+rVV10": 125, "PBEsol": 119, "RPBE": 84}, "sites": [{"site": 1, "place": "in the terrace", "nearest_atoms": "6 Cu of the terrace at 2.52 to 2.54 Å and 3 Cu beneath the surface at 2.69 to 2.70 Å", "above_the_terrace's_plane_ang": 0.18, "energy_relative_to_that_in_the_terrace_eV": {"r²SCAN+rVV10": 0.0, "PBEsol": 0.0, "RPBE": 0.0}, "change_in_the_work_function_eV": {"PBEsol": -0.02}, "neighbours_from_the_guest_ang": ["Cu 1.26 2.16 -0.22", "Cu -1.26 2.16 -0.22", "Cu 1.26 -2.17 -0.18", "Cu -1.26 -2.17 -0.18", "Cu 2.53 0.00 -0.21", "Cu -2.53 0.00 -0.21", "Cu 1.26 0.70 -2.27", "Cu -1.26 0.70 -2.27", "Cu 0.00 -1.48 -2.25"]}, {"site": 2, "place": "in the edge", "nearest_atoms": "2 Cu of the edge at 2.52 Å, 2 Cu of the terrace at 2.52 Å, 2 Cu of the foot at 2.54 Å and 1 Cu beneath the surface at 2.56 Å", "beyond_the_edge_ang": -0.05, "above_the_edge_ang": -0.03, "energy_relative_to_that_in_the_terrace_eV": {"r²SCAN+rVV10": -0.02, "PBEsol": -0.03, "RPBE": 0.0}, "neighbours_from_the_guest_ang": ["Cu -1.27 -2.18 -0.04", "Cu 1.27 -2.18 -0.04", "Cu 2.52 -0.03 -0.10", "Cu -2.52 -0.03 -0.10", "Cu -1.26 0.85 -2.03", "Cu 1.26 0.85 -2.03", "Cu 0.00 -1.41 -2.13"]}, {"site": 3, "place": "in the foot", "nearest_atoms": "2 Cu of the edge at 2.48 Å, 2 Cu of the terrace at 2.49 Å, 2 Cu of the foot at 2.53 Å and 5 Cu beneath the surface at 2.56 to 2.66 Å", "beyond_the_edge_ang": 0.86, "above_the_edge_ang": -1.99, "energy_relative_to_that_in_the_terrace_eV": {"r²SCAN+rVV10": 0.33, "PBEsol": 0.3, "RPBE": 0.26}, "neighbours_from_the_guest_ang": ["Cu 1.27 -0.99 1.88", "Cu -1.27 -0.99 1.88", "Cu 1.28 2.13 -0.09", "Cu -1.28 2.13 -0.09", "Cu 2.53 -0.06 -0.05", "Cu -2.53 -0.06 -0.05", "Cu 1.27 0.60 -2.14", "Cu -1.27 0.60 -2.14", "Cu 1.27 -2.33 -0.13", "Cu -1.27 -2.33 -0.13", "Cu 0.00 -1.58 -2.14"]}, {"site": 4, "place": "added against the step", "nearest_atoms": "1 Cu of the foot at 2.46 Å, 2 Cu of the terrace at 2.48 Å and 2 Cu of the edge at 2.49 Å", "beyond_the_edge_ang": 2.09, "above_the_edge_ang": -0.11, "energy_relative_to_that_in_the_terrace_eV": {"r²SCAN+rVV10": 0.3, "PBEsol": 0.28, "RPBE": 0.26}, "neighbours_from_the_guest_ang": ["Cu 0.00 -1.36 -2.05", "Cu -1.27 0.88 -1.94", "Cu 1.27 0.88 -1.94", "Cu -1.26 -2.15 0.02", "Cu 1.26 -2.15 0.02"]}, {"site": 5, "place": "added on the terrace, in an fcc hollow", "nearest_atoms": "3 Cu of the terrace at 2.43 to 2.44 Å", "above_the_terrace's_plane_ang": 1.87, "energy_relative_to_that_in_the_terrace_eV": {"r²SCAN+rVV10": 0.93, "PBEsol": 0.92, "RPBE": 0.7}, "neighbours_from_the_guest_ang": ["Cu 1.30 0.71 -1.93", "Cu -1.30 0.71 -1.93", "Cu 0.00 -1.51 -1.91"]}, {"site": 6, "place": "added on the terrace, in an hcp hollow", "nearest_atoms": "3 Cu of the terrace at 2.43 to 2.45 Å", "above_the_terrace's_plane_ang": 1.87, "energy_above_this_place's_lowest_in_the_relaxations_eV": {"PBEsol": 0.0}}], "clean_slab_in_PBEsol": {"work_function_eV": 4.75, "atom_of_the_terrace": {"neighbours_within_3.0_ang": 9, "filled_d_states'_centre_relative_to_the_Fermi_level_eV": -2.59}, "atom_of_the_foot": {"neighbours_within_3.0_ang": 11, "filled_d_states'_centre_relative_to_the_Fermi_level_eV": -2.82}, "atom_of_the_edge": {"neighbours_within_3.0_ang": 7, "filled_d_states'_centre_relative_to_the_Fermi_level_eV": -2.44}}, "bulk_lattices_ang": {"r²SCAN+rVV10": {"a": 3.571}, "PBEsol": {"a": 3.57}, "RPBE": {"a": 3.677}}, "doubts": ["Some of these results are doubtful; see the notes after them."], "notes_on_the_results": {"doubts": ["The binding is unusually sensitive to the k-mesh."]}, "run_times": ["r²SCAN+rVV10 fit of a bulk lattice, in VASP (1 atoms): 269 s on 16 vCPUs (AMD EPYC).", "PBEsol fit of a bulk lattice, in VASP (1 atoms): 50 s on 16 vCPUs (AMD EPYC).", "RPBE fit of a bulk lattice, in VASP (1 atoms): 55 s on 16 vCPUs (AMD EPYC).", "PBEsol relaxation of a slab, in VASP (27 atoms): 444 s on 16 vCPUs (AMD EPYC).", "PBEsol relaxation of a slab, in VASP, 6 runs (81 to 82 atoms): 750 to 932 s each on 32 vCPUs (AMD EPYC).", "PBEsol single point of a slab, in VASP, 6 runs (81 to 82 atoms): 1,061 to 2,202 s each on 32 vCPUs (AMD EPYC, Intel Xeon).", "r²SCAN+rVV10 single point of a slab, in VASP, 5 runs (81 to 82 atoms): 2,031 to 6,217 s each on 32 vCPUs (AMD EPYC, Intel Xeon).", "RPBE single point of a slab, in VASP, 5 runs (81 to 82 atoms): 944 to 1,793 s each on 32 vCPUs (AMD EPYC, Intel Xeon)."]}